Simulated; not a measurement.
{"material": "I4₁md TaAs(001) on C2/m MgMoO₄(110)", "family": "metals on semiconductors and insulators", "design": {"substrate": "MgMoO4", "film": "TaAs", "fit": 1}, "method": "One abrupt interface between two stoichiometric slabs in vacuum, at 0 K, with the film strained to the substrate. The bulk runs that line the slabs up are on that build too, but HSE06's edges are from an earlier one, and keep the places that they have there against the middle of r²SCAN+rVV10's gap. Indices are on the axes of each space group's standard setting. Each crystal was relaxed beforehand in r²SCAN+rVV10 in VASP. The learned potential PET-MAD ranked its faces and endings, and with D3 chose the arrangement, and but for magnetic metals and some other magnets set the film's thinning and inner displacements and each slab's far face, which DFT holds as they are. On earlier builds of our DFT code (PAW, 480 eV, dipole correction), r²SCAN+rVV10 first relaxed up to 6 Å on each side of the interface, and the same atoms of each slab alone, for up to three pairs of endings. The reported pair is the one that then had the highest work of separation less the cost of its two cuts, which is the potential's less what the bare slabs gain in DFT. The (001) of TaAs is cut with its metal outermost. Wherever its bare slab's outer plane isn't yet wholly of As, the method starts that slab again with its outer bilayer slid and turned over, so that each Ta lies over an atom of As in the next bilayer, and each As over one of Ta. The film is then joined to the substrate again. PET-MAD, with D3, tries 48 placings of the two relaxed slabs as rigid bodies, and r²SCAN+rVV10 relaxes the best. That cell ends 0.07 J/m² below the first, so it's reported, and its positions from the learned potential are that placing's. In the reported joined cell, TaAs's outer plane is wholly of As. The other bare slab is the search's own, and may not be its lowest. Band edges are those of the unstrained bulk crystals in HSE06, plus any spin–orbit shift, lined up by the atoms' potentials in each slab's middle, and followed to the interface along any field there. The spin–orbit shifts of MgMoO₄ are from r²SCAN in VASP.", "check_against_measurements": {"summary": "The barriers were compared with published measurements on 249 pairs, whatever face was measured and with a pair's two barriers related by its measured gap, and were 0.45 eV off for electrons and 0.53 for holes (root mean square), with the largest misses on wide gaps. Their differences between two substrates under one metal beat predicting none, though for electrons only narrowly without the gaps of over 5 eV, but those between two metals on one substrate didn't: they were 0.44 eV off against 0.38, though 70% of those measured at 0.2 eV or more had the right sign. The works were compared with those of 62 pairs, mostly from liquid drops on ceramics or glass and then raised by 28% (the median by which the solid metals' calculated surface energies exceed their liquids' measured surface tensions), and were 0.76 J/m² too high on average, most of all on nitrides, SiC and diamond, and their differences were worse than predicting none (1.04 against 0.54 J/m²). The dipole is unchecked. Where two metals' barriers were calculated to differ by 0.65 eV or more, the measured difference was typically a third of that, so a ranking of metals is the calculation's, and may not hold in real contacts. The 25 electron barriers that were calculated at 0.6 eV or less, with 1.5 eV or more for holes, were 0.5 eV too low on average. About a fifth of the library was added after this comparison: most of its magnets, ordered alloys and semimetals, every crystal of over 24 atoms, and those with Pr, Nd or a noble gas. Eleven electron barriers with those metals, seven of them Cr's, were then 0.77 eV off, or 0.43 without Cr on BN, which was 2.2 eV too low. Three more were stopped unfinished.", "properties": {"electron barrier": {"bar": "missed, with an error in a change of substrate of 0.63 eV, against a bar of 0.40 and 1.31 for predicting no change", "least_change_taken_as_resolved": "0.65 eV"}, "hole barrier": {"bar": "missed, with an error in a change of substrate of 0.80 eV, against a bar of 0.40 and 1.71 for predicting no change", "least_change_taken_as_resolved": "0.8 eV"}}, "failed": {"a barrier's change between two metals on one substrate": "an error of 0.44 eV, against a bar of 0.40 and 0.38 for predicting no change", "work of separation": "an error in a change of 1.04 J/m², against a bar of 0.45 and 0.54 for predicting no change"}}, "known_limit": "Against measurements of liquid metals on crystals with a gap, this method's works of separation did worse than predicting no change. They are those of ideal, clean faces, and can be many times the measured ones, above all on diamond, SiC and nitrides.", "warnings": ["Nothing tests how far the two crystals would react in time, or whether this interface could be grown. Other faces, endings or oxygen contents can give very different values."], "caution": "Some of these results are doubtful; see the notes after them.", "substrate": {"formula": "MgMoO4", "space_group": "C2/m", "lattice_lengths_A": [10.24, 9.211, 7.018], "face": "(110)", "cells_in_the_ending": 1, "outer_planes_before_relaxing": "O₂, Mg₂O₄ at 0.6 Å, Mo₂ at 1.0 Å, O₃ at 2.6 Å", "on_the_relaxed_bare_face": "each element's outermost atom lies at a depth of 0.0 Å for O, 0.5 Å for Mg and 0.8 Å for Mo", "hse06_gap_eV": 5.12, "r2scan_rvv10_gap_without_spin_orbit_coupling_eV": 4.03, "spin_orbit_coupling_included": true, "bare_ionisation_energy_eV": 7.94, "bare_electron_affinity_eV": 2.83}, "film": {"formula": "TaAs", "space_group": "I4_1md", "lattice_lengths_A": [3.437, 3.437, 11.67], "face": "(001)", "cells_in_the_ending": 1, "outer_planes_before_relaxing": "Ta, As at 1.0 Å, Ta at 2.9 Å", "on_the_relaxed_bare_face": "each element's outermost atom lies at a depth of 0.0 Å for As and 1.1 Å for Ta", "note": "The lattice lengths are the unstrained crystal's, and the bare levels the strained film's.", "bare_work_function_eV": 4.34}, "fit": "8 cells of TaAs(001) on 2 of MgMoO₄(110), with [100] along [1-10], in 94.3 Å² and 208 atoms; the film is strained by +1.1% and −1.4% in the plane and +0.3% along its normal", "values": {"electron_barrier_eV": null, "hole_barrier_eV": null, "work_of_separation_J_per_m2": 0.35, "shortest_distance_across_A": null, "interface_dipole_eV": null}, "standard_errors": {}, "definitions": {"electron_barrier_eV": "The substrate's conduction edge less the Fermi level.", "hole_barrier_eV": "The Fermi level less the substrate's valence edge.", "work_of_separation_J_per_m2": "The energy to part the interface into two relaxed slabs, with the film still strained.", "shortest_distance_across_A": "The shortest distance between an atom of the substrate and one of the film.", "interface_dipole_eV": "How far joining raises the film's levels against the substrate's, from where a common vacuum level puts them."}, "search": ["the learned potential PET-MAD, with D3's dispersion, relaxed 32 placings, and has a work of separation of 2.46 J/m² for the first joined cell, against its own bare slabs", "MgMoO₄ ends, before relaxing and in one cell of its face, in O₂, Mg₂O₄ at 0.6 Å, Mo₂ at 1.0 Å, O₃ at 2.6 Å", "TaAs ends, before relaxing and in one cell of its face, in Ta, As at 1.0 Å, Ta at 2.9 Å"], "other_endings": [], "bonding": null, "structure": {"cell_A": [[6.887, 0.0, 0.0], [3.117, 13.686, 0.0], [0.0, 0.0, 44.8]], "symbols": "O O Mg O O Mg O O Mo Mo O O O O Mo Mo O O Mg O O Mg O O O O Mg O O Mg O O Mo Mo O O O O Mo Mo O O Mg O O Mg O O O O Mg O O Mg O O Mo Mo O O O O Mo Mo O O Mg O O Mg O O O O Mg O O Mg O O Mo Mo O O O O Mo Mo O O Mg O O Mg O O O O Mg O O Mg O O Mo Mo O O O O Mo Mo O O Mg O O Mg O O O O Mg O O Mg O O Mo Mo O O O O Mo Mo O O Mg O O Mg O O As Ta As Ta As Ta As Ta As Ta As Ta As Ta As Ta As Ta As Ta As Ta As Ta As Ta As Ta As Ta As Ta As Ta As Ta As Ta As Ta As Ta As Ta As Ta As Ta As Ta As Ta As Ta As Ta As Ta As Ta As Ta As Ta", "substrate_atoms": 144, "positions_from_the_learned_potential_A": [[5.51, 4.83, 6.95], [7.19, 2.54, 7.2], [5.14, 2.88, 7.41], [5.16, 0.81, 7.18], [1.42, 5.37, 7.38], [0.32, 0.49, 7.58], [3.13, 3.11, 7.38], [2.33, 0.21, 7.44], [5.49, 6.41, 7.73], [1.56, 3.68, 7.88], [5.0, 3.07, 9.38], [5.79, 6.16, 9.44], [0.62, 0.65, 9.53], [1.35, 3.63, 9.61], [4.76, 2.99, 11.1], [0.88, 0.25, 11.2], [4.0, 6.38, 11.45], [3.18, 3.53, 11.56], [6.02, 6.2, 11.47], [4.91, 1.32, 11.58], [8.08, 5.84, 11.57], [1.2, 3.79, 11.65], [5.99, 4.11, 11.9], [0.89, 1.81, 12.1], [6.2, 6.26, 13.58], [1.11, 3.97, 13.78], [5.89, 4.29, 14.03], [5.9, 2.24, 14.14], [2.18, 6.76, 14.18], [1.08, 1.88, 14.19], [3.9, 4.51, 14.24], [3.11, 1.67, 14.27], [4.68, 0.96, 14.51], [2.31, 5.07, 14.65], [5.86, 4.52, 16.03], [4.94, 0.56, 16.18], [1.33, 2.08, 16.2], [1.97, 4.96, 16.35], [5.52, 4.41, 17.73], [1.59, 1.67, 17.87], [3.16, 0.96, 18.12], [3.92, 4.96, 18.14], [5.19, 0.75, 18.2], [5.64, 2.72, 18.21], [0.36, 0.39, 18.24], [1.93, 5.19, 18.35], [6.71, 5.51, 18.6], [1.62, 3.22, 18.81], [5.37, 0.82, 20.28], [1.84, 5.37, 20.48], [6.63, 5.69, 20.77], [6.63, 3.64, 20.83], [1.34, 1.31, 20.82], [1.81, 3.27, 20.91], [4.64, 5.94, 20.83], [3.83, 3.1, 20.95], [5.4, 2.38, 21.18], [3.06, 6.48, 21.29], [6.46, 5.86, 22.79], [5.66, 1.97, 22.85], [2.02, 3.32, 22.96], [2.82, 6.38, 23.01], [6.26, 5.8, 24.52], [2.32, 3.07, 24.66], [3.92, 2.41, 24.94], [4.69, 6.37, 25.03], [5.94, 2.15, 24.81], [6.41, 4.11, 25.02], [1.1, 1.82, 25.22], [2.69, 6.58, 24.98], [5.96, 0.08, 25.2], [2.31, 4.64, 25.45], [7.07, 11.67, 6.95], [8.74, 9.39, 7.2], [6.7, 9.73, 7.41], [6.72, 7.65, 7.18], [2.98, 12.21, 7.38], [1.88, 7.33, 7.58], [4.69, 9.95, 7.38], [3.89, 7.06, 7.44], [7.05, 13.25, 7.73], [3.12, 10.52, 7.88], [6.56, 9.91, 9.38], [7.34, 13.0, 9.44], [2.18, 7.5, 9.53], [2.91, 10.47, 9.61], [6.32, 9.84, 11.1], [2.44, 7.1, 11.2], [5.56, 13.22, 11.45], [4.74, 10.38, 11.56], [7.58, 13.04, 11.47], [6.47, 8.16, 11.58], [9.64, 12.69, 11.57], [2.76, 10.63, 11.65], [7.54, 10.95, 11.9], [2.45, 8.66, 12.1], [7.76, 13.11, 13.58], [2.67, 10.81, 13.78], [7.45, 11.13, 14.03], [7.46, 9.08, 14.14], [3.74, 13.6, 14.18], [2.64, 8.73, 14.19], [5.46, 11.36, 14.24], [4.67, 8.52, 14.27], [6.24, 7.81, 14.51], [3.87, 11.91, 14.65], [7.42, 11.37, 16.03], [6.5, 7.4, 16.18], [2.89, 8.92, 16.2], [3.52, 11.8, 16.35], [7.07, 11.25, 17.73], [3.14, 8.51, 17.87], [4.72, 7.8, 18.12], [5.48, 11.81, 18.14], [6.74, 7.6, 18.2], [7.2, 9.56, 18.21], [1.92, 7.24, 18.24], [3.49, 12.03, 18.35], [8.27, 12.35, 18.6], [3.18, 10.06, 18.81], [6.93, 7.67, 20.28], [3.4, 12.22, 20.48], [8.19, 12.53, 20.77], [8.19, 10.48, 20.83], [2.9, 8.15, 20.82], [3.36, 10.12, 20.91], [6.2, 12.78, 20.83], [5.39, 9.94, 20.95], [6.96, 9.22, 21.18], [4.62, 13.32, 21.3], [8.03, 12.7, 22.79], [7.21, 8.81, 22.85], [3.58, 10.16, 22.96], [4.37, 13.23, 23.01], [7.82, 12.64, 24.52], [3.88, 9.91, 24.66], [5.48, 9.26, 24.94], [6.25, 13.21, 25.03], [7.5, 8.99, 24.81], [7.97, 10.95, 25.02], [2.66, 8.66, 25.22], [4.24, 13.43, 24.98], [7.52, 6.93, 25.2], [3.87, 11.48, 25.45], [8.48, 9.57, 37.85], [3.28, 11.28, 36.89], [6.76, 9.57, 34.88], [8.44, 11.28, 33.89], [6.72, 11.28, 31.99], [8.4, 13.0, 31.0], [5.2, 2.73, 28.19], [3.28, 11.29, 29.28], [5.04, 9.57, 37.85], [6.72, 11.28, 36.89], [3.32, 9.57, 34.88], [5.0, 11.28, 33.89], [3.28, 11.29, 31.99], [4.96, 13.0, 31.0], [8.4, 13.0, 28.19], [6.88, 4.44, 29.28], [4.96, 12.99, 37.85], [3.52, 1.02, 36.89], [3.24, 13.0, 34.88], [1.8, 1.02, 33.89], [6.96, 1.02, 31.99], [1.76, 2.73, 31.0], [5.12, 6.15, 28.19], [3.44, 4.44, 29.28], [8.4, 12.99, 37.85], [6.97, 1.02, 36.89], [6.68, 13.0, 34.88], [5.24, 1.02, 33.89], [3.52, 1.02, 31.99], [5.2, 2.73, 31.0], [4.96, 13.0, 28.19], [6.97, 1.02, 29.28], [1.76, 2.73, 37.85], [3.44, 4.44, 36.89], [6.92, 2.73, 34.88], [1.72, 4.44, 33.89], [6.88, 4.44, 31.99], [1.68, 6.15, 31.0], [8.48, 9.58, 28.19], [6.8, 7.87, 29.28], [5.2, 2.73, 37.85], [6.89, 4.44, 36.89], [3.48, 2.73, 34.88], [5.16, 4.44, 33.89], [3.44, 4.44, 31.99], [5.12, 6.15, 31.0], [1.76, 2.73, 28.19], [3.52, 1.02, 29.28], [1.68, 6.15, 37.85], [3.36, 7.86, 36.89], [6.84, 6.15, 34.88], [8.52, 7.86, 33.89], [6.8, 7.86, 31.99], [8.48, 9.57, 31.0], [5.04, 9.58, 28.19], [3.36, 7.86, 29.28], [5.12, 6.15, 37.85], [6.81, 7.86, 36.89], [3.4, 6.15, 34.88], [5.08, 7.86, 33.89], [3.36, 7.86, 31.99], [5.04, 9.57, 31.0], [1.68, 6.15, 28.19], [6.72, 11.29, 29.28]], "relaxed_positions_A": [[5.51, 4.83, 6.95], [7.19, 2.54, 7.2], [5.14, 2.88, 7.41], [5.16, 0.81, 7.18], [1.42, 5.37, 7.38], [0.32, 0.49, 7.58], [3.13, 3.11, 7.38], [2.33, 0.21, 7.44], [5.49, 6.41, 7.73], [1.56, 3.68, 7.88], [5.0, 3.07, 9.38], [5.79, 6.16, 9.44], [0.62, 0.65, 9.53], [1.35, 3.63, 9.61], [4.76, 2.99, 11.1], [0.88, 0.25, 11.2], [4.0, 6.38, 11.45], [3.18, 3.53, 11.56], [6.02, 6.2, 11.47], [4.91, 1.32, 11.58], [8.08, 5.84, 11.57], [1.2, 3.79, 11.65], [5.99, 4.11, 11.9], [0.89, 1.81, 12.1], [6.2, 6.26, 13.58], [1.11, 3.97, 13.78], [5.89, 4.29, 14.03], [5.9, 2.24, 14.14], [2.18, 6.76, 14.18], [1.08, 1.88, 14.19], [3.9, 4.51, 14.24], [3.11, 1.67, 14.27], [4.68, 0.96, 14.51], [2.31, 5.07, 14.65], [5.86, 4.52, 16.03], [4.94, 0.56, 16.18], [1.33, 2.08, 16.2], [1.97, 4.96, 16.35], [5.52, 4.41, 17.73], [1.59, 1.67, 17.87], [3.16, 0.96, 18.12], [3.92, 4.96, 18.14], [5.19, 0.75, 18.2], [5.64, 2.72, 18.21], [0.36, 0.39, 18.24], [1.93, 5.19, 18.35], [6.71, 5.51, 18.6], [1.62, 3.22, 18.81], [5.37, 0.82, 20.28], [1.84, 5.37, 20.48], [6.63, 5.69, 20.77], [6.63, 3.64, 20.83], [1.34, 1.31, 20.84], [1.8, 3.27, 20.9], [4.64, 5.94, 20.85], [3.83, 3.1, 20.95], [5.4, 2.38, 21.19], [3.06, 6.48, 21.3], [6.49, 5.84, 22.79], [5.65, 1.98, 22.86], [2.03, 3.32, 22.94], [2.79, 6.39, 23.02], [6.26, 5.8, 24.52], [2.32, 3.06, 24.65], [3.91, 2.4, 24.94], [4.68, 6.39, 24.98], [5.93, 2.15, 24.83], [6.39, 4.12, 25.04], [1.08, 1.82, 25.18], [2.68, 6.59, 25.0], [5.98, 0.09, 25.18], [2.31, 4.64, 25.43], [7.07, 11.67, 6.95], [8.74, 9.39, 7.2], [6.7, 9.73, 7.41], [6.72, 7.65, 7.18], [2.98, 12.21, 7.38], [1.88, 7.33, 7.58], [4.69, 9.95, 7.38], [3.89, 7.06, 7.44], [7.05, 13.25, 7.73], [3.12, 10.52, 7.88], [6.56, 9.91, 9.38], [7.34, 13.0, 9.44], [2.18, 7.5, 9.53], [2.91, 10.47, 9.61], [6.32, 9.84, 11.1], [2.44, 7.1, 11.2], [5.56, 13.22, 11.45], [4.74, 10.38, 11.56], [7.58, 13.04, 11.47], [6.47, 8.16, 11.58], [9.64, 12.69, 11.57], [2.76, 10.63, 11.65], [7.54, 10.95, 11.9], [2.45, 8.66, 12.1], [7.76, 13.11, 13.58], [2.67, 10.81, 13.78], [7.45, 11.13, 14.03], [7.46, 9.08, 14.14], [3.74, 13.6, 14.18], [2.64, 8.73, 14.19], [5.46, 11.36, 14.24], [4.67, 8.52, 14.27], [6.24, 7.81, 14.51], [3.87, 11.91, 14.65], [7.42, 11.37, 16.03], [6.5, 7.4, 16.18], [2.89, 8.92, 16.2], [3.52, 11.8, 16.35], [7.07, 11.25, 17.73], [3.14, 8.51, 17.87], [4.72, 7.8, 18.12], [5.48, 11.81, 18.14], [6.74, 7.6, 18.2], [7.2, 9.56, 18.21], [1.92, 7.24, 18.24], [3.49, 12.03, 18.35], [8.27, 12.35, 18.6], [3.18, 10.06, 18.81], [6.93, 7.67, 20.28], [3.4, 12.22, 20.48], [8.18, 12.53, 20.76], [8.19, 10.48, 20.83], [2.9, 8.16, 20.82], [3.36, 10.12, 20.91], [6.19, 12.78, 20.83], [5.39, 9.93, 20.98], [6.96, 9.22, 21.19], [4.62, 13.31, 21.31], [8.02, 12.69, 22.79], [7.24, 8.8, 22.86], [3.55, 10.18, 22.95], [4.38, 13.2, 23.03], [7.83, 12.64, 24.52], [3.87, 9.91, 24.65], [5.48, 9.26, 24.9], [6.26, 13.22, 25.03], [7.5, 9.0, 24.82], [7.97, 10.95, 25.02], [2.66, 8.65, 25.21], [4.25, 13.43, 25.01], [7.51, 6.94, 25.2], [3.85, 11.47, 25.47], [8.48, 9.57, 37.84], [3.28, 11.28, 36.88], [6.76, 9.58, 34.87], [8.44, 11.29, 33.88], [6.72, 11.29, 31.97], [8.4, 13.0, 30.99], [5.21, 2.73, 28.15], [3.27, 11.29, 29.25], [5.04, 9.57, 37.84], [6.72, 11.28, 36.88], [3.32, 9.58, 34.87], [5.0, 11.29, 33.88], [3.28, 11.29, 31.97], [4.96, 13.0, 30.98], [8.39, 13.0, 28.19], [6.9, 4.44, 29.26], [4.96, 13.0, 37.84], [3.53, 1.02, 36.88], [3.24, 13.0, 34.87], [1.8, 1.02, 33.88], [6.97, 1.02, 31.97], [1.76, 2.73, 31.0], [5.13, 6.16, 28.18], [3.46, 4.44, 29.26], [8.4, 13.0, 37.84], [6.97, 1.02, 36.88], [6.68, 13.0, 34.87], [5.24, 1.02, 33.88], [3.52, 1.02, 31.97], [5.2, 2.73, 30.98], [4.96, 13.01, 28.17], [6.96, 1.02, 29.26], [1.76, 2.73, 37.84], [3.44, 4.44, 36.88], [6.93, 2.73, 34.87], [1.72, 4.44, 33.88], [6.88, 4.44, 31.97], [1.68, 6.16, 30.99], [8.47, 9.58, 28.17], [6.8, 7.87, 29.26], [5.2, 2.73, 37.84], [6.89, 4.44, 36.88], [3.48, 2.73, 34.87], [5.16, 4.44, 33.88], [3.44, 4.44, 31.97], [5.12, 6.15, 30.99], [1.76, 2.73, 28.2], [3.53, 1.03, 29.26], [1.68, 6.15, 37.84], [3.36, 7.86, 36.88], [6.84, 6.15, 34.87], [8.52, 7.87, 33.88], [6.8, 7.87, 31.97], [8.48, 9.58, 30.99], [5.04, 9.58, 28.18], [3.36, 7.87, 29.26], [5.12, 6.15, 37.84], [6.81, 7.86, 36.88], [3.4, 6.15, 34.87], [5.08, 7.87, 33.88], [3.36, 7.87, 31.97], [5.04, 9.58, 30.99], [1.68, 6.15, 28.19], [6.7, 11.29, 29.26]], "largest_force_eV_per_A": 0.037}, "notes_on_the_results": {"warnings": ["TaAs has few states at its Fermi level, which its faces, strain or doping can therefore move, and it's calculated without spin–orbit coupling.", "The joined cell has rearranged, moving an atom of Ta in TaAs by 2.1 Å, and another search could end elsewhere.", "Alone, the slab of TaAs has rearranged, moving an atom of Ta by 2.1 Å, much as in the joined cell. Its bare levels are that slab's, and the work is measured against it.", "The new slab is one more start, and not a search of the face's reconstructions, and the second joined cell is one more placing. A lower joined cell would have a higher work, and could have another line-up and dipole. The comparison with measurements had each search's own bare slabs and joined cell, so it doesn't test a work that is found this way.", "The two joined cells are within 0.15 J/m² of each other, so either may form."], "why_null": "Values of electron_barrier_eV, hole_barrier_eV, shortest_distance_across_A, interface_dipole_eV and bonding that aren't known to be sound are left out."}, "run_times": ["structure search with the learned potential PET-MAD and D3 (208 atoms): 549 s on 16 vCPUs (Intel Xeon).", "r²SCAN+rVV10 potentials and edges of a bulk crystal in our DFT code (24 atoms): 17 s on 16 vCPUs (Intel Xeon).", "HSE06 band edges of a bulk crystal in our DFT code (24 atoms): 19 s on 60 vCPUs (AMD EPYC).", "r²SCAN+rVV10 relaxation of a slab in our DFT code, 3 runs (64 to 208 atoms): 294 to 1,347 s each on 16 vCPUs (AMD EPYC, Intel Xeon).", "r²SCAN+rVV10 single point of a slab in our DFT code, 2 runs (144 to 208 atoms): 427 to 722 s each on 60 vCPUs (Intel Xeon).", "r²SCAN+rVV10 single point of a slab in our DFT code (64 atoms): 160 s on 16 vCPUs (AMD EPYC).", "r²SCAN+rVV10 single point of a slab in our DFT code, 2 runs (208 atoms): 598 to 611 s each on 60 vCPUs (AMD EPYC, Intel Xeon).", "r²SCAN+rVV10 single point of a slab in our DFT code (144 atoms): 244 s on 32 vCPUs (AMD EPYC).", "r²SCAN+rVV10 single point of a slab in our DFT code, 2 runs (64 atoms): 132 to 141 s each on 16 vCPUs (AMD EPYC).", "potentials and band edges of a bulk crystal in our DFT code, in r²SCAN+rVV10 (24 atoms): 9 s on 16 vCPUs (Intel Xeon).", "r²SCAN+rVV10 relaxation of a slab in our DFT code (64 atoms): 232 s on 16 vCPUs (Intel Xeon).", "search of a film's placings with the learned potential PET-MAD and D3 (208 atoms): 116 s on 16 vCPUs (Intel Xeon).", "r²SCAN+rVV10 relaxation of a slab in our DFT code (208 atoms): 1,134 s on 32 vCPUs (Intel Xeon).", "HSE06 band edges of MgMoO₄, at listed points and over the zone, in our DFT code (24 atoms): 24 s on 16 vCPUs (AMD EPYC)."]}